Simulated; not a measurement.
{"material": "Cmcm Al₂TiO₅(010) on Fd-3m C(110)", "family": "junctions of semiconductors and insulators", "design": {"substrate": "C", "film": "Al2TiO5", "fit": 1}, "method": "One abrupt interface between two stoichiometric slabs in vacuum, at 0 K, with the film strained to the substrate. Indices are on the axes of each space group's standard setting. Each crystal was relaxed beforehand in r²SCAN+rVV10 in VASP. The learned potential PET-MAD ranked its faces and endings, and with D3 chose the arrangement, and but for magnetic metals and some other magnets set the film's thinning and inner displacements and each slab's far face, which DFT holds as they are. r²SCAN+rVV10 in our DFT code (PAW, 480 eV, dipole correction) relaxed up to 6 Å on each side of the interface, and the same atoms of each slab alone, for up to three pairs of endings. The values are those of the pair with the highest work of separation less the cost of its two cuts, which is the potential's less what the bare slabs gain in DFT. A bare slab of diamond, Si, Ge or SiC is then run again, as a single point, from alternating spins on its atoms that lack a fourth neighbour. If that lowers it by over 0.02 J/m², the joined cell is run from the same start. A cell that spin lowers by over 0.005 J/m², and leaves with a force of over 0.3 eV/Å, is relaxed again with it, and each cell's lowest state counts. That is done for the first pair of endings, and for any other that trails it by less than the first's bare slabs gain plus 0.15 J/m², and their ranking then counts each joined cell's gain too. Band edges are those of the unstrained bulk crystals in HSE06, plus any spin–orbit shift, lined up by the atoms' potentials in each slab's middle, and followed to the interface along any field there.", "check_against_measurements": {"summary": "The valence offsets were compared with published measurements on 103 pairs, whatever face was measured, and the conduction offsets on 40, many of them derived from measured gaps. They were 0.91 and 0.93 eV off (root mean square). Half of the valence offsets were within 0.38 eV, but 19 missed by over 1 eV, and the worst by 3.9 eV. Sorted afterwards, those with a face that is said to be made neutral by a partly filled plane, or with a warning of a field, did no better than predicting no change, and those with a gap of over 6 eV were about 1.2 eV off. The work and the dipole are unchecked. About a fifth of the library was added after this comparison: most of its magnets, ordered alloys and semimetals, every crystal of over 24 atoms, and those with Pr, Nd or a noble gas.", "properties": {"valence offset": {"bar": "missed, with a mean error in a change of 0.92 eV, against a bar of 0.35 and 1.76 for predicting no change", "least_change_taken_as_resolved": "0.95 eV"}, "conduction offset": {"bar": "missed, with a mean error in a change of 0.70 eV, against a bar of 0.35 and 1.42 for predicting no change", "least_change_taken_as_resolved": "0.95 eV"}}}, "known_limit": "Our DFT code often warns that a k-mesh, which is shifted off Γ, lacks the crystal's symmetry. For 107 bulk crystals with that warning, the HSE06 gaps were within 0.1 eV of VASP's. Its effect on the slabs is untested.", "warnings": ["Nothing tests how far the two crystals would react in time, or whether this interface could be grown. Other faces, endings or oxygen contents can give very different values."], "caution": "Some of these results are doubtful; see the notes after them.", "substrate": {"formula": "C", "space_group": "Fd-3m", "lattice_lengths_A": [3.559, 3.559, 3.559], "face": "(110)", "cells_in_the_ending": 1, "outer_planes_before_relaxing": "C₂, C₂ at 1.3 Å, C₂ at 2.5 Å", "hse06_gap_eV": 5.3, "r2scan_rvv10_gap_without_spin_orbit_coupling_eV": 4.34, "spin_orbit_coupling_included": false, "bare_ionisation_energy_eV": 6.66, "bare_electron_affinity_eV": 1.35}, "film": {"formula": "Al2TiO5", "space_group": "Cmcm", "lattice_lengths_A": [3.59, 9.327, 9.641], "face": "(010)", "cells_in_the_ending": 1, "outer_planes_before_relaxing": "O₂, Al₂ at 0.9 Å, TiO₂ at 1.3 Å, O₂ at 1.9 Å", "on_the_relaxed_bare_face": "each element's outermost atom lies at a depth of 0.0 Å for O, 1.0 Å for Al and 1.0 Å for Ti", "note": "The lattice lengths are the unstrained crystal's, and the bare levels the strained film's.", "hse06_gap_eV": 4.72, "r2scan_rvv10_gap_without_spin_orbit_coupling_eV": 3.43, "spin_orbit_coupling_included": false, "bare_ionisation_energy_eV": 8.94, "bare_electron_affinity_eV": 4.22}, "fit": "1 cell of Al₂TiO₅(010) on 4 of C(110), with [100] along [001], in 35.8 Å² and 160 atoms; the film is strained by +4.4% and −0.9% in the plane and −0.6% along its normal", "values": {"valence_offset_eV": -2.38, "conduction_offset_eV": -2.96, "work_of_separation_J_per_m2": 1.84, "shortest_distance_across_A": 1.42, "interface_dipole_eV": -0.1, "alignment": "staggered (type II), with the lower conduction edge in Al₂TiO₅ and the higher valence edge in C"}, "standard_errors": {}, "definitions": {"valence_offset_eV": "The film's valence edge less the substrate's.", "conduction_offset_eV": "The film's conduction edge less the substrate's.", "work_of_separation_J_per_m2": "The energy to part the interface into two relaxed slabs, with the film still strained.", "shortest_distance_across_A": "The shortest distance between an atom of the substrate and one of the film.", "interface_dipole_eV": "How far joining raises the film's levels against the substrate's, from where a common vacuum level puts them."}, "search": ["the learned potential PET-MAD, with D3's dispersion, relaxed 32 placings, and has a work of separation of 2.00 J/m² for this one", "C ends, before relaxing and in one cell of its face, in C₂, C₂ at 1.3 Å, C₂ at 2.5 Å", "Al₂TiO₅ ends, before relaxing and in one cell of its face, in O₂, Al₂ at 0.9 Å, TiO₂ at 1.3 Å, O₂ at 1.9 Å", "the far face of C, away from the interface, is capped with hydrogen, which the count of atoms includes"], "other_endings": [], "bonding": "shortest distance across 1.42 Å (O–C, the film's atom first); contacts within 1.17 times their covalent radii and 0.7 Å of both atoms' shortest: O–C 5.6 per nm² at 1.42 Å, Al–C 5.6 per nm² at 2.10 Å", "structure": {"cell_A": [[0.0, 3.559, 0.0], [-10.066, 0.0, 0.0], [0.0, 0.0, 46.08]], "symbols": "C C C C C C C C C C C C C C C C C C C C C C H H C C C C C C C C C C C C C C C C C C C C C C H H C C C C C C C C C C C C C C C C C C C C C C H H C C C C C C C C C C C C C C C C C C C C C C H H O O Al Al Ti O O O O O O Ti Al Al O O O O Al Al Ti O O O O O O Ti Al Al O O O O Al Al Ti O O O O O O Ti Al Al O O O O Al Al Ti O O O O O O Ti Al Al O O", "substrate_atoms": 96, "positions_from_the_learned_potential_A": [[-6.29, 2.65, 7.77], [-7.55, 1.8, 7.77], [-7.55, 0.89, 8.99], [-6.29, 0.0, 8.99], [-6.29, 2.67, 10.25], [-7.55, 1.78, 10.25], [-7.55, 0.89, 11.5], [-6.29, 0.0, 11.5], [-6.29, 2.67, 12.76], [-7.55, 1.78, 12.76], [-7.55, 0.89, 14.02], [-6.29, 0.0, 14.02], [-6.29, 2.67, 15.28], [-7.55, 1.78, 15.28], [-7.55, 0.89, 16.54], [-6.29, 0.0, 16.54], [-6.3, 2.67, 17.8], [-7.55, 1.79, 17.79], [-7.55, 0.89, 19.1], [-6.3, 0.01, 19.07], [-6.28, 2.6, 20.39], [-7.55, 1.9, 20.19], [-6.29, 3.25, 6.85], [-7.55, 1.2, 6.85], [-3.77, 2.65, 7.77], [-5.03, 1.8, 7.77], [-5.03, 0.89, 8.99], [-3.78, 0.0, 8.99], [-3.78, 2.67, 10.25], [-5.03, 1.78, 10.25], [-5.03, 0.89, 11.5], [-3.77, 0.0, 11.5], [-3.77, 2.67, 12.76], [-5.03, 1.78, 12.76], [-5.03, 0.89, 14.02], [-3.77, 0.0, 14.02], [-3.77, 2.67, 15.28], [-5.03, 1.78, 15.28], [-5.03, 0.89, 16.54], [-3.77, 0.0, 16.54], [-3.77, 2.66, 17.8], [-5.04, 1.78, 17.78], [-5.03, 0.86, 19.07], [-3.78, 0.0, 19.05], [-3.78, 2.57, 20.34], [-5.05, 1.85, 20.13], [-3.78, 3.25, 6.85], [-5.03, 1.2, 6.85], [-1.26, 2.65, 7.77], [-2.52, 1.8, 7.77], [-2.52, 0.89, 8.99], [-1.26, 0.0, 8.99], [-1.26, 2.67, 10.25], [-2.52, 1.78, 10.25], [-2.52, 0.89, 11.5], [-1.26, 0.0, 11.5], [-1.26, 2.67, 12.76], [-2.52, 1.78, 12.76], [-2.52, 0.89, 14.02], [-1.26, 0.0, 14.02], [-1.26, 2.67, 15.28], [-2.52, 1.78, 15.28], [-2.52, 0.89, 16.54], [-1.26, 0.0, 16.54], [-1.26, 2.66, 17.8], [-2.52, 1.78, 17.78], [-2.52, 0.87, 19.1], [-1.26, 0.0, 19.05], [-1.25, 2.57, 20.34], [-2.52, 1.81, 20.23], [-1.26, 3.25, 6.85], [-2.52, 1.2, 6.85], [-8.81, 2.65, 7.77], [-0.0, 1.8, 7.77], [-0.0, 0.89, 8.99], [-8.81, 0.0, 8.99], [-8.81, 2.67, 10.25], [-10.07, 1.78, 10.25], [0.0, 0.89, 11.5], [-8.81, 0.0, 11.5], [-8.81, 2.67, 12.76], [0.0, 1.78, 12.76], [0.0, 0.89, 14.02], [-8.81, 0.0, 14.02], [-8.81, 2.67, 15.28], [0.0, 1.78, 15.28], [0.0, 0.89, 16.54], [-8.81, 0.0, 16.54], [-8.8, 2.67, 17.8], [-10.06, 1.78, 17.78], [-10.06, 0.86, 19.07], [-8.8, 0.01, 19.06], [-8.82, 2.6, 20.39], [-10.05, 1.85, 20.13], [-8.81, 3.25, 6.85], [-0.0, 1.2, 6.85], [-6.1, 3.25, 39.23], [-9.01, 3.25, 39.22], [-0.39, 3.25, 38.2], [-4.65, 3.25, 38.2], [-7.55, 3.25, 38.21], [-4.3, 1.47, 38.01], [-0.74, 1.47, 38.01], [-2.52, 3.25, 37.44], [-7.55, 1.47, 37.27], [-5.66, 3.25, 36.67], [-9.44, 3.25, 36.67], [-2.52, 1.47, 36.66], [-9.42, 1.47, 36.29], [-5.68, 1.47, 36.29], [-3.89, 1.47, 35.44], [-1.14, 1.47, 35.44], [-6.22, 1.47, 34.58], [-8.88, 1.47, 34.58], [-0.52, 1.47, 33.7], [-4.51, 1.47, 33.7], [-7.55, 1.47, 33.34], [-4.36, 3.25, 33.25], [-0.68, 3.25, 33.25], [-2.52, 1.47, 32.78], [-7.55, 3.25, 32.59], [-5.71, 1.47, 32.12], [-9.39, 1.47, 32.12], [-2.52, 3.25, 32.03], [-9.55, 3.25, 31.67], [-5.55, 3.25, 31.67], [-3.86, 3.22, 30.76], [-1.17, 3.28, 30.76], [-6.21, 3.28, 29.97], [-8.89, 3.22, 29.97], [-0.52, 3.25, 29.06], [-4.51, 3.25, 29.06], [-7.55, 3.25, 28.7], [-4.36, 1.47, 28.62], [-0.68, 1.47, 28.62], [-2.52, 3.25, 28.14], [-7.55, 1.47, 27.95], [-5.71, 3.25, 27.48], [-9.39, 3.25, 27.48], [-2.52, 1.47, 27.4], [-9.55, 1.47, 27.04], [-5.55, 1.47, 27.04], [-3.87, 1.47, 26.12], [-1.16, 1.47, 26.12], [-6.21, 1.47, 25.31], [-8.89, 1.47, 25.31], [-0.51, 1.47, 24.43], [-4.53, 1.47, 24.43], [-7.55, 1.46, 24.08], [-4.35, 3.25, 23.94], [-0.68, 3.25, 23.94], [-2.51, 1.48, 23.63], [-7.55, 3.24, 23.25], [-5.73, 1.45, 22.83], [-9.36, 1.45, 22.83], [-2.52, 3.28, 22.95], [-9.43, 3.24, 22.34], [-5.67, 3.25, 22.33], [-3.9, 3.28, 21.54], [-1.14, 3.29, 21.54]], "relaxed_positions_A": [[-6.29, 2.65, 7.77], [-7.55, 1.8, 7.77], [-7.55, 0.89, 8.99], [-6.29, 0.0, 8.99], [-6.29, 2.67, 10.25], [-7.55, 1.78, 10.25], [-7.55, 0.89, 11.5], [-6.29, 0.0, 11.5], [-6.29, 2.67, 12.76], [-7.55, 1.78, 12.76], [-7.55, 0.89, 14.02], [-6.29, 0.0, 14.02], [-6.29, 2.67, 15.28], [-7.55, 1.78, 15.28], [-7.55, 0.89, 16.54], [-6.29, 0.0, 16.54], [-6.3, 2.67, 17.81], [-7.55, 1.78, 17.8], [-7.55, 0.89, 19.1], [-6.3, 0.01, 19.08], [-6.28, 2.65, 20.38], [-7.55, 1.88, 20.24], [-6.29, 3.25, 6.85], [-7.55, 1.2, 6.85], [-3.77, 2.65, 7.77], [-5.03, 1.8, 7.77], [-5.03, 0.89, 8.99], [-3.78, 0.0, 8.99], [-3.78, 2.67, 10.25], [-5.03, 1.78, 10.25], [-5.03, 0.89, 11.5], [-3.77, 0.0, 11.5], [-3.77, 2.67, 12.76], [-5.03, 1.78, 12.76], [-5.03, 0.89, 14.02], [-3.77, 0.0, 14.02], [-3.77, 2.67, 15.28], [-5.03, 1.78, 15.28], [-5.03, 0.89, 16.54], [-3.77, 0.0, 16.54], [-3.78, 2.67, 17.8], [-5.03, 1.78, 17.78], [-5.04, 0.87, 19.05], [-3.78, 0.01, 19.05], [-3.79, 2.6, 20.32], [-5.05, 1.83, 20.17], [-3.78, 3.25, 6.85], [-5.03, 1.2, 6.85], [-1.26, 2.65, 7.77], [-2.52, 1.8, 7.77], [-2.52, 0.89, 8.99], [-1.26, 0.0, 8.99], [-1.26, 2.67, 10.25], [-2.52, 1.78, 10.25], [-2.52, 0.89, 11.5], [-1.26, 0.0, 11.5], [-1.26, 2.67, 12.76], [-2.52, 1.78, 12.76], [-2.52, 0.89, 14.02], [-1.26, 0.0, 14.02], [-1.26, 2.67, 15.28], [-2.52, 1.78, 15.28], [-2.52, 0.89, 16.54], [-1.26, 0.0, 16.54], [-1.26, 2.66, 17.8], [-2.52, 1.78, 17.79], [-2.51, 0.88, 19.06], [-1.26, 0.0, 19.05], [-1.25, 2.6, 20.32], [-2.52, 1.82, 20.2], [-1.26, 3.25, 6.85], [-2.52, 1.2, 6.85], [-8.81, 2.65, 7.77], [-0.0, 1.8, 7.77], [-0.0, 0.89, 8.99], [-8.81, 0.0, 8.99], [-8.81, 2.67, 10.25], [-10.07, 1.78, 10.25], [0.0, 0.89, 11.5], [-8.81, 0.0, 11.5], [-8.81, 2.67, 12.76], [0.0, 1.78, 12.76], [0.0, 0.89, 14.02], [-8.81, 0.0, 14.02], [-8.81, 2.67, 15.28], [0.0, 1.78, 15.28], [0.0, 0.89, 16.54], [-8.81, 0.0, 16.54], [-8.8, 2.67, 17.81], [-10.06, 1.78, 17.78], [-10.06, 0.87, 19.05], [-8.8, 0.01, 19.08], [-8.83, 2.64, 20.38], [-10.06, 1.83, 20.17], [-8.81, 3.25, 6.85], [-0.0, 1.2, 6.85], [-6.1, 3.26, 39.24], [-9.0, 3.27, 39.24], [-0.39, 3.26, 38.21], [-4.65, 3.26, 38.21], [-7.55, 3.26, 38.23], [-4.3, 1.48, 38.03], [-0.73, 1.48, 38.03], [-2.52, 3.26, 37.45], [-7.55, 1.48, 37.29], [-5.66, 3.26, 36.69], [-9.44, 3.26, 36.69], [-2.52, 1.48, 36.67], [-9.42, 1.48, 36.31], [-5.68, 1.48, 36.31], [-3.89, 1.48, 35.45], [-1.14, 1.48, 35.45], [-6.22, 1.48, 34.59], [-8.88, 1.48, 34.59], [-0.52, 1.48, 33.72], [-4.51, 1.48, 33.71], [-7.55, 1.48, 33.35], [-4.36, 3.26, 33.27], [-0.68, 3.26, 33.27], [-2.52, 1.48, 32.79], [-7.55, 3.26, 32.61], [-5.71, 1.48, 32.14], [-9.39, 1.48, 32.14], [-2.52, 3.26, 32.05], [-9.55, 3.26, 31.69], [-5.55, 3.26, 31.69], [-3.86, 3.23, 30.78], [-1.17, 3.29, 30.78], [-6.21, 3.3, 29.99], [-8.89, 3.23, 29.99], [-0.52, 3.26, 29.08], [-4.51, 3.26, 29.08], [-7.55, 3.26, 28.72], [-4.36, 1.48, 28.63], [-0.68, 1.48, 28.63], [-2.52, 3.26, 28.16], [-7.55, 1.48, 27.97], [-5.71, 3.26, 27.5], [-9.39, 3.26, 27.5], [-2.52, 1.48, 27.41], [-9.55, 1.48, 27.05], [-5.55, 1.48, 27.05], [-3.87, 1.48, 26.15], [-1.16, 1.48, 26.15], [-6.21, 1.48, 25.35], [-8.89, 1.48, 25.35], [-0.49, 1.48, 24.44], [-4.54, 1.48, 24.44], [-7.55, 1.47, 24.07], [-4.35, 3.26, 24.0], [-0.69, 3.26, 24.0], [-2.52, 1.49, 23.65], [-7.55, 3.25, 23.29], [-5.72, 1.47, 22.87], [-9.38, 1.47, 22.87], [-2.52, 3.28, 23.01], [-9.43, 3.26, 22.29], [-5.66, 3.26, 22.29], [-3.87, 3.3, 21.55], [-1.16, 3.3, 21.55]], "largest_force_eV_per_A": 0.17}, "spins_of_the_dangling_bonds": ["from a start with alternating spins, and in our DFT code's spheres, the 8 atoms with dangling bonds on C's joining face keep 0.26 µB, of both signs, when it's bare, and 0.01 to 0.34 µB, of both signs, in the joined cell", "spin on the dangling bonds of its joining face lowers C's bare slab by 0.30 J/m², once it's relaxed again", "starting the dangling bonds with spin lowers the joined cell by 0.34 J/m², once it's relaxed again"], "notes_on_the_results": {"warnings": ["Alone, the slab of C has states deep in its gap, as a face that isn't fully reconstructed does. Its bare levels, the dipole and the work may therefore be far from a real surface's, and so may the line-up where the crystals hardly bond.", "The dangling bonds' spins were started only in the collinear ways that the method names, on structures that were found without them. r²SCAN often favours magnetism too much, and the real face may have none."]}, "run_times": ["structure search with the learned potential PET-MAD and D3 (160 atoms): 746 s on 16 vCPUs (AMD EPYC).", "r²SCAN+rVV10 potentials and edges of a bulk crystal in our DFT code, 2 runs (2 to 16 atoms): 7 s each on 16 vCPUs (AMD EPYC).", "HSE06 band edges of a bulk crystal in our DFT code, 2 runs (2 to 16 atoms): 4 to 11 s each on 16 vCPUs (AMD EPYC).", "r²SCAN+rVV10 relaxation of a slab in our DFT code, 4 runs (64 to 160 atoms): 106 to 634 s each on 16 vCPUs (AMD EPYC, Intel Xeon).", "r²SCAN+rVV10 single point of a slab in our DFT code, 3 runs (64 to 160 atoms): 27 to 87 s each on 16 vCPUs (AMD EPYC, Intel Xeon).", "r²SCAN+rVV10 single point of a slab, from further starts of its spins, in our DFT code, 4 runs (96 to 160 atoms): 98 to 304 s each on 16 vCPUs (AMD EPYC, Intel Xeon).", "r²SCAN+rVV10 relaxation of a slab, from further starts of its spins, in our DFT code, 3 runs (96 to 160 atoms): 915 to 1,713 s each on 16 vCPUs (Intel Xeon).", "HSE06 band edges of C, at listed points and over the zone, in our DFT code (2 atoms): 6 s on 16 vCPUs (AMD EPYC).", "HSE06 band edges of Al₂TiO₅, at listed points and over the zone, in our DFT code (16 atoms): 12 s on 16 vCPUs (AMD EPYC)."]}